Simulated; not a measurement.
{"material": "R-3m KHoS₂(0001) on Cmcm Ta₃N₅(001)", "family": "junctions of semiconductors and insulators", "design": {"substrate": "Ta3N5", "film": "KHoS2", "fit": 1}, "method": "One abrupt interface between two stoichiometric slabs in vacuum, at 0 K, with the film strained to the substrate. Indices are on the axes of each space group's standard setting. Each crystal was relaxed beforehand in r²SCAN+rVV10 in VASP. The learned potential PET-MAD ranked its faces and endings, and with D3 chose the arrangement, and but for magnetic metals and some other magnets set the film's thinning and inner displacements and each slab's far face, which DFT holds as they are. r²SCAN+rVV10 in our DFT code (PAW, 480 eV, dipole correction) relaxed up to 6 Å on each side of the interface, and the same atoms of each slab alone, for up to three pairs of endings. The values are those of the pair with the highest work of separation less the cost of its two cuts, which is the potential's less what the bare slabs gain in DFT. Band edges are those of the unstrained bulk crystals in HSE06, plus any spin–orbit shift from r²SCAN in VASP, lined up by the atoms' potentials in each slab's middle, and followed to the interface along any field there.", "check_against_measurements": {"summary": "The valence offsets were compared with published measurements on 103 pairs, whatever face was measured, and the conduction offsets on 40, many of them derived from measured gaps. They were 0.91 and 0.93 eV off (root mean square). Half of the valence offsets were within 0.38 eV, but 19 missed by over 1 eV, and the worst by 3.9 eV. Sorted afterwards, those with a face that is said to be made neutral by a partly filled plane, or with a warning of a field, did no better than predicting no change, and those with a gap of over 6 eV were about 1.2 eV off. The work and the dipole are unchecked. About a fifth of the library was added after this comparison: most of its magnets, ordered alloys and semimetals, every crystal of over 24 atoms, and those with Pr, Nd or a noble gas.", "properties": {"valence offset": {"bar": "missed, with a mean error in a change of 0.92 eV, against a bar of 0.35 and 1.76 for predicting no change", "least_change_taken_as_resolved": "0.95 eV"}, "conduction offset": {"bar": "missed, with a mean error in a change of 0.70 eV, against a bar of 0.35 and 1.42 for predicting no change", "least_change_taken_as_resolved": "0.95 eV"}}}, "known_limit": "Where our DFT code holds a lanthanide's 4f shell in the core, it uses pslibrary's PAW files with an added f projector. That projector was set by agreement with VASP, so a repeat in VASP isn't wholly independent. Our DFT code often warns that a k-mesh, which is shifted off Γ, lacks the crystal's symmetry. For 107 bulk crystals with that warning, the HSE06 gaps were within 0.1 eV of VASP's. Its effect on the slabs is untested.", "warnings": ["The 4f electrons of Ho are held in the core, as for a trivalent atom, by pslibrary's PAW files with an added f projector that was set by agreement with VASP.", "Nothing tests how far the two crystals would react in time, or whether this interface could be grown. Other faces, endings or oxygen contents can give very different values."], "caution": "Some of these results are doubtful; see the notes after them.", "substrate": {"formula": "Ta3N5", "space_group": "Cmcm", "lattice_lengths_A": [3.874, 10.24, 10.272], "face": "(001)", "cells_in_the_ending": 1, "outer_planes_before_relaxing": "TaN, N at 0.6 Å, TaN at 2.0 Å", "on_the_relaxed_bare_face": "each element's outermost atom lies at a depth of 0.0 Å for N and 0.2 Å for Ta", "hse06_gap_eV": 2.24, "r2scan_rvv10_gap_without_spin_orbit_coupling_eV": 1.58, "spin_orbit_coupling_included": true, "bare_ionisation_energy_eV": 5.39, "bare_electron_affinity_eV": 3.15}, "film": {"formula": "KHoS2", "space_group": "R-3m", "lattice_lengths_A": [4.0, 4.0, 21.816], "face": "(0001)", "cells_in_the_ending": 2, "outer_planes_before_relaxing": "K, S₂ at 2.2 Å", "on_the_relaxed_bare_face": "each element's outermost atom lies at a depth of 0.0 Å for K, 1.8 Å for S and 3.4 Å for Ho", "note": "The lattice lengths are the unstrained crystal's, and the bare levels the strained film's.", "hse06_gap_eV": 3.18, "r2scan_rvv10_gap_without_spin_orbit_coupling_eV": 2.65, "spin_orbit_coupling_included": true, "bare_ionisation_energy_eV": 2.05, "bare_electron_affinity_eV": -1.13}, "fit": "6 cells of KHoS₂(0001) on 4 of Ta₃N₅(001), with [11-20] along [100], in 79.3 Å² and 232 atoms; the film is strained by −1.5% and −3.1% in the plane and +1.7% along its normal", "values": {"valence_offset_eV": 0.39, "conduction_offset_eV": 1.34, "work_of_separation_J_per_m2": 0.7, "shortest_distance_across_A": 2.64, "interface_dipole_eV": -2.95, "alignment": "staggered (type II), with the lower conduction edge in Ta₃N₅ and the higher valence edge in KHoS₂"}, "standard_errors": {}, "definitions": {"valence_offset_eV": "The film's valence edge less the substrate's.", "conduction_offset_eV": "The film's conduction edge less the substrate's.", "work_of_separation_J_per_m2": "The energy to part the interface into two relaxed slabs, with the film still strained.", "shortest_distance_across_A": "The shortest distance between an atom of the substrate and one of the film.", "interface_dipole_eV": "How far joining raises the film's levels against the substrate's, from where a common vacuum level puts them."}, "search": ["the learned potential PET-MAD, with D3's dispersion, relaxed 32 placings, and has a work of separation of 0.74 J/m² for this one", "Ta₃N₅ ends, before relaxing and in one cell of its face, in TaN, N at 0.6 Å, TaN at 2.0 Å", "KHoS₂(0001) is made neutral by a partly filled outer plane, and ends, before relaxing and in 2 cells of its face, in K, S₂ at 2.2 Å", "the potential has no spin, and was given Y in place of Ho"], "other_endings": [], "bonding": "shortest distance across 2.64 Å (K–N, the film's atom first); contacts within 1.17 times their covalent radii and 0.7 Å of both atoms' shortest: K–N 15.1 per nm² at 2.64–3.12 Å, S–Ta 2.5 per nm² at 2.71–3.02 Å, K–Ta 8.8 per nm² at 2.90–3.35 Å", "structure": {"cell_A": [[3.874, 0.0, 0.0], [0.0, 20.481, 0.0], [0.0, 0.0, 60.48]], "symbols": "Ta N N Ta N N N Ta Ta N N Ta N N N Ta Ta N N Ta N N N Ta Ta N N Ta N N N Ta Ta N N Ta N N N Ta Ta N N Ta N N N Ta Ta N N Ta N N N Ta Ta N N Ta N N N Ta Ta N N Ta N N N Ta Ta N N Ta N N N Ta Ta N N Ta N N N Ta Ta N N Ta N N N Ta Ta N N Ta N N N Ta Ta N N Ta N N N Ta Ta N N Ta N N N Ta Ta N N Ta N N N Ta Ta N N Ta N N N Ta Ta N N Ta N N N Ta Ta N N Ta N N N Ta Ta N N Ta N N N Ta K S S Ho Ho S S K K S S Ho Ho S S K K S S Ho Ho S S K K S S Ho Ho S S K K S S Ho Ho S S K K S S Ho Ho S S K K S S Ho Ho S S K K S S Ho Ho S S K K S S Ho Ho S S K", "substrate_atoms": 160, "positions_from_the_learned_potential_A": [[3.87, 11.7, 6.91], [1.93, 12.26, 6.64], [1.94, 15.06, 7.37], [1.94, 13.48, 8.47], [3.87, 12.75, 8.58], [1.94, 14.9, 9.98], [1.94, 12.23, 10.38], [0.0, 11.62, 10.58], [1.94, 13.99, 11.79], [0.0, 13.4, 11.93], [0.0, 10.72, 12.4], [0.0, 12.26, 13.74], [1.94, 12.93, 13.74], [0.0, 10.72, 15.09], [0.0, 13.4, 15.55], [1.94, 13.99, 15.69], [3.87, 11.61, 16.93], [1.94, 12.2, 17.07], [1.94, 14.88, 17.53], [1.94, 13.34, 18.88], [0.0, 12.67, 18.88], [1.94, 14.88, 20.22], [1.94, 12.2, 20.69], [3.87, 11.61, 20.83], [1.94, 13.99, 22.06], [0.0, 13.4, 22.2], [0.0, 10.72, 22.67], [0.0, 12.26, 24.01], [1.94, 12.93, 24.01], [0.0, 10.72, 25.36], [0.0, 13.4, 25.83], [1.94, 13.99, 25.97], [0.0, 11.67, 27.16], [1.94, 12.24, 27.38], [1.94, 14.89, 27.8], [1.94, 13.46, 29.33], [3.87, 12.71, 29.23], [1.94, 14.99, 30.5], [1.93, 12.23, 31.1], [3.87, 11.73, 30.93], [1.93, 16.82, 6.91], [3.87, 17.38, 6.64], [3.87, 20.18, 7.37], [3.87, 18.6, 8.47], [1.94, 17.87, 8.58], [0.0, 20.02, 9.98], [3.87, 17.35, 10.38], [1.94, 16.74, 10.58], [0.0, 19.11, 11.79], [1.94, 18.52, 11.93], [1.94, 15.84, 12.4], [1.94, 17.38, 13.74], [0.0, 18.05, 13.74], [1.94, 15.84, 15.09], [1.94, 18.52, 15.55], [0.0, 19.11, 15.69], [1.94, 16.73, 16.93], [0.0, 17.32, 17.07], [3.87, 20.0, 17.53], [3.87, 18.46, 18.88], [1.94, 17.79, 18.88], [3.87, 20.0, 20.22], [0.0, 17.32, 20.69], [1.94, 16.73, 20.83], [0.0, 19.11, 22.06], [1.94, 18.52, 22.2], [1.94, 15.84, 22.67], [1.94, 17.38, 24.01], [0.0, 18.05, 24.01], [1.94, 15.84, 25.36], [1.94, 18.52, 25.83], [0.0, 19.11, 25.97], [1.94, 16.72, 27.2], [0.0, 17.33, 27.4], [0.01, 20.0, 27.78], [0.0, 18.47, 29.26], [1.94, 17.79, 29.24], [0.0, 20.16, 30.36], [0.0, 17.37, 31.03], [1.94, 16.72, 31.05], [3.87, 1.46, 6.91], [1.93, 2.02, 6.64], [1.94, 4.82, 7.37], [1.94, 3.24, 8.47], [3.87, 2.51, 8.58], [1.94, 4.66, 9.98], [1.94, 1.99, 10.38], [0.0, 1.38, 10.58], [1.94, 3.75, 11.79], [0.0, 3.16, 11.93], [0.0, 0.48, 12.4], [0.0, 2.02, 13.74], [1.94, 2.69, 13.74], [0.0, 0.48, 15.09], [0.0, 3.16, 15.55], [1.94, 3.75, 15.69], [3.87, 1.37, 16.93], [1.94, 1.96, 17.07], [1.94, 4.64, 17.53], [1.94, 3.1, 18.88], [0.0, 2.43, 18.88], [1.94, 4.64, 20.22], [1.94, 1.96, 20.69], [3.87, 1.37, 20.83], [1.94, 3.75, 22.06], [0.0, 3.16, 22.2], [0.0, 0.48, 22.67], [0.0, 2.02, 24.01], [1.94, 2.69, 24.01], [0.0, 0.48, 25.36], [0.0, 3.16, 25.83], [1.94, 3.75, 25.97], [0.01, 1.34, 27.17], [1.94, 1.97, 27.38], [1.95, 4.65, 27.77], [1.94, 3.13, 29.21], [0.0, 2.46, 29.19], [1.93, 4.76, 30.35], [1.94, 2.0, 31.07], [0.0, 1.41, 30.9], [1.93, 6.58, 6.91], [3.87, 7.14, 6.64], [3.87, 9.94, 7.37], [3.87, 8.36, 8.47], [1.94, 7.63, 8.58], [0.0, 9.78, 9.98], [3.87, 7.11, 10.38], [1.94, 6.5, 10.58], [0.0, 8.87, 11.79], [1.94, 8.28, 11.93], [1.94, 5.6, 12.4], [1.94, 7.14, 13.74], [0.0, 7.81, 13.74], [1.94, 5.6, 15.09], [1.94, 8.28, 15.55], [0.0, 8.87, 15.69], [1.94, 6.49, 16.93], [0.0, 7.08, 17.07], [3.87, 9.76, 17.53], [3.87, 8.22, 18.88], [1.94, 7.55, 18.88], [3.87, 9.76, 20.22], [0.0, 7.08, 20.69], [1.94, 6.49, 20.83], [0.0, 8.87, 22.06], [1.94, 8.28, 22.2], [1.94, 5.6, 22.67], [1.94, 7.14, 24.01], [0.0, 7.81, 24.01], [1.94, 5.6, 25.36], [1.94, 8.28, 25.83], [0.0, 8.87, 25.97], [1.94, 6.49, 27.15], [3.87, 7.11, 27.37], [0.01, 9.82, 27.78], [3.87, 8.44, 29.21], [1.94, 7.72, 29.1], [3.87, 9.91, 30.51], [3.87, 7.04, 30.98], [1.93, 6.54, 30.66], [0.02, 11.65, 53.84], [0.02, 9.41, 51.93], [1.96, 12.83, 51.96], [0.02, 13.99, 50.44], [1.95, 10.54, 50.4], [0.02, 11.72, 48.88], [1.96, 15.11, 48.88], [1.96, 12.86, 46.73], [0.02, 9.44, 46.73], [1.96, 10.57, 44.55], [0.02, 13.99, 44.55], [1.96, 8.3, 43.03], [0.02, 11.72, 43.03], [1.96, 12.86, 41.52], [0.02, 9.45, 41.52], [0.02, 13.99, 39.33], [1.96, 10.58, 39.33], [0.03, 11.8, 37.28], [1.95, 15.26, 37.07], [0.03, 9.51, 35.82], [1.96, 12.92, 35.65], [0.02, 13.87, 34.04], [1.98, 10.64, 34.38], [1.92, 8.93, 32.29], [0.02, 4.82, 53.84], [0.02, 2.58, 51.93], [1.96, 6.0, 51.96], [0.02, 7.16, 50.44], [1.95, 3.71, 50.4], [0.02, 4.89, 48.88], [1.96, 8.28, 48.88], [1.96, 6.03, 46.73], [0.02, 2.62, 46.73], [1.96, 3.75, 44.55], [0.02, 7.16, 44.55], [1.96, 1.48, 43.03], [0.02, 4.89, 43.03], [1.96, 6.03, 41.52], [0.02, 2.62, 41.52], [0.02, 7.17, 39.33], [1.96, 3.75, 39.33], [0.02, 4.88, 37.29], [1.96, 8.31, 37.33], [0.01, 2.63, 35.75], [1.96, 6.09, 35.76], [0.02, 7.22, 34.26], [1.95, 3.79, 34.38], [0.0, 4.37, 32.31], [0.02, 18.48, 53.84], [0.02, 16.24, 51.93], [1.96, 19.66, 51.96], [0.02, 0.33, 50.44], [1.95, 17.37, 50.4], [0.02, 18.55, 48.88], [1.96, 1.45, 48.88], [1.96, 19.68, 46.73], [0.02, 16.27, 46.73], [1.96, 17.4, 44.55], [0.02, 0.33, 44.55], [1.96, 15.13, 43.03], [0.02, 18.55, 43.03], [1.96, 19.69, 41.52], [0.02, 16.27, 41.52], [0.02, 0.34, 39.33], [1.96, 17.41, 39.33], [0.01, 18.54, 36.87], [1.95, 1.33, 37.16], [0.02, 16.15, 35.36], [1.95, 19.69, 35.43], [0.01, 0.56, 33.85], [1.95, 17.25, 33.74], [1.94, 19.57, 32.06]], "relaxed_positions_A": [[3.87, 11.7, 6.91], [1.93, 12.26, 6.64], [1.94, 15.06, 7.37], [1.94, 13.48, 8.47], [3.87, 12.75, 8.58], [1.94, 14.9, 9.98], [1.94, 12.23, 10.38], [0.0, 11.62, 10.58], [1.94, 13.99, 11.79], [0.0, 13.4, 11.93], [0.0, 10.72, 12.4], [0.0, 12.26, 13.74], [1.94, 12.93, 13.74], [0.0, 10.72, 15.09], [0.0, 13.4, 15.55], [1.94, 13.99, 15.69], [3.87, 11.61, 16.93], [1.94, 12.2, 17.07], [1.94, 14.88, 17.53], [1.94, 13.34, 18.88], [0.0, 12.67, 18.88], [1.94, 14.88, 20.22], [1.94, 12.2, 20.69], [3.87, 11.61, 20.83], [1.94, 13.99, 22.06], [0.0, 13.4, 22.2], [0.0, 10.72, 22.67], [0.0, 12.26, 24.01], [1.94, 12.93, 24.01], [0.0, 10.72, 25.36], [0.0, 13.4, 25.83], [1.94, 13.99, 25.97], [-0.0, 11.67, 27.16], [1.94, 12.22, 27.38], [1.94, 14.88, 27.79], [1.94, 13.49, 29.31], [3.87, 12.72, 29.23], [1.94, 14.99, 30.51], [1.94, 12.24, 31.07], [3.87, 11.75, 30.96], [1.93, 16.82, 6.91], [3.87, 17.38, 6.64], [3.87, 20.18, 7.37], [3.87, 18.6, 8.47], [1.94, 17.87, 8.58], [0.0, 20.02, 9.98], [3.87, 17.35, 10.38], [1.94, 16.74, 10.58], [0.0, 19.11, 11.79], [1.94, 18.52, 11.93], [1.94, 15.84, 12.4], [1.94, 17.38, 13.74], [0.0, 18.05, 13.74], [1.94, 15.84, 15.09], [1.94, 18.52, 15.55], [0.0, 19.11, 15.69], [1.94, 16.73, 16.93], [0.0, 17.32, 17.07], [3.87, 20.0, 17.53], [3.87, 18.46, 18.88], [1.94, 17.79, 18.88], [3.87, 20.0, 20.22], [0.0, 17.32, 20.69], [1.94, 16.73, 20.83], [0.0, 19.11, 22.06], [1.94, 18.52, 22.2], [1.94, 15.84, 22.67], [1.94, 17.38, 24.01], [0.0, 18.05, 24.01], [1.94, 15.84, 25.36], [1.94, 18.52, 25.83], [0.0, 19.11, 25.97], [1.94, 16.74, 27.2], [0.0, 17.33, 27.38], [0.0, 19.99, 27.78], [0.0, 18.47, 29.25], [1.94, 17.78, 29.22], [0.0, 20.13, 30.37], [0.0, 17.37, 31.01], [1.94, 16.72, 31.05], [3.87, 1.46, 6.91], [1.93, 2.02, 6.64], [1.94, 4.82, 7.37], [1.94, 3.24, 8.47], [3.87, 2.51, 8.58], [1.94, 4.66, 9.98], [1.94, 1.99, 10.38], [0.0, 1.38, 10.58], [1.94, 3.75, 11.79], [0.0, 3.16, 11.93], [0.0, 0.48, 12.4], [0.0, 2.02, 13.74], [1.94, 2.69, 13.74], [0.0, 0.48, 15.09], [0.0, 3.16, 15.55], [1.94, 3.75, 15.69], [3.87, 1.37, 16.93], [1.94, 1.96, 17.07], [1.94, 4.64, 17.53], [1.94, 3.1, 18.88], [0.0, 2.43, 18.88], [1.94, 4.64, 20.22], [1.94, 1.96, 20.69], [3.87, 1.37, 20.83], [1.94, 3.75, 22.06], [0.0, 3.16, 22.2], [0.0, 0.48, 22.67], [0.0, 2.02, 24.01], [1.94, 2.69, 24.01], [0.0, 0.48, 25.36], [0.0, 3.16, 25.83], [1.94, 3.75, 25.97], [0.0, 1.35, 27.18], [1.94, 1.97, 27.36], [1.94, 4.64, 27.77], [1.94, 3.14, 29.2], [0.0, 2.44, 29.18], [1.94, 4.73, 30.37], [1.94, 1.98, 31.04], [0.0, 1.39, 30.91], [1.93, 6.58, 6.91], [3.87, 7.14, 6.64], [3.87, 9.94, 7.37], [3.87, 8.36, 8.47], [1.94, 7.63, 8.58], [0.0, 9.78, 9.98], [3.87, 7.11, 10.38], [1.94, 6.5, 10.58], [0.0, 8.87, 11.79], [1.94, 8.28, 11.93], [1.94, 5.6, 12.4], [1.94, 7.14, 13.74], [0.0, 7.81, 13.74], [1.94, 5.6, 15.09], [1.94, 8.28, 15.55], [0.0, 8.87, 15.69], [1.94, 6.49, 16.93], [0.0, 7.08, 17.07], [3.87, 9.76, 17.53], [3.87, 8.22, 18.88], [1.94, 7.55, 18.88], [3.87, 9.76, 20.22], [0.0, 7.08, 20.69], [1.94, 6.49, 20.83], [0.0, 8.87, 22.06], [1.94, 8.28, 22.2], [1.94, 5.6, 22.67], [1.94, 7.14, 24.01], [0.0, 7.81, 24.01], [1.94, 5.6, 25.36], [1.94, 8.28, 25.83], [0.0, 8.87, 25.97], [1.94, 6.5, 27.15], [3.87, 7.1, 27.36], [-0.0, 9.81, 27.78], [3.87, 8.47, 29.22], [1.94, 7.71, 29.12], [3.87, 9.93, 30.52], [3.87, 7.03, 30.96], [1.94, 6.52, 30.68], [0.01, 11.67, 53.83], [0.01, 9.43, 51.93], [1.95, 12.85, 51.96], [0.01, 14.0, 50.43], [1.95, 10.56, 50.4], [0.01, 11.74, 48.88], [1.95, 15.12, 48.88], [1.95, 12.87, 46.73], [0.01, 9.46, 46.73], [1.95, 10.59, 44.54], [0.01, 14.0, 44.54], [1.95, 8.32, 43.03], [0.01, 11.73, 43.03], [1.95, 12.88, 41.51], [0.01, 9.46, 41.51], [0.01, 14.01, 39.33], [1.95, 10.59, 39.33], [0.01, 11.82, 37.24], [1.95, 15.28, 37.02], [0.01, 9.54, 35.81], [1.95, 12.93, 35.62], [0.01, 13.87, 34.01], [1.95, 10.66, 34.37], [1.94, 8.91, 32.32], [0.01, 4.84, 53.83], [0.01, 2.6, 51.93], [1.95, 6.02, 51.96], [0.01, 7.18, 50.43], [1.95, 3.73, 50.4], [0.01, 4.91, 48.88], [1.95, 8.3, 48.88], [1.95, 6.04, 46.73], [0.01, 2.63, 46.73], [1.95, 3.76, 44.54], [0.01, 7.18, 44.54], [1.95, 1.49, 43.03], [0.01, 4.91, 43.03], [1.95, 6.05, 41.51], [0.01, 2.64, 41.51], [0.01, 7.18, 39.33], [1.95, 3.77, 39.33], [0.01, 4.89, 37.26], [1.95, 8.33, 37.28], [0.01, 2.67, 35.75], [1.95, 6.11, 35.75], [0.01, 7.22, 34.25], [1.94, 3.8, 34.38], [0.01, 4.33, 32.3], [0.01, 18.49, 53.83], [0.01, 16.25, 51.93], [1.95, 19.67, 51.96], [0.01, 0.35, 50.43], [1.95, 17.38, 50.4], [0.01, 18.56, 48.88], [1.95, 1.47, 48.88], [1.95, 19.7, 46.73], [0.01, 16.28, 46.73], [1.95, 17.42, 44.54], [0.01, 0.35, 44.54], [1.95, 15.15, 43.03], [0.01, 18.56, 43.03], [1.95, 19.7, 41.51], [0.01, 16.29, 41.51], [0.01, 0.35, 39.33], [1.95, 17.42, 39.33], [0.01, 18.55, 36.8], [1.95, 1.33, 37.11], [0.01, 16.14, 35.33], [1.95, 19.72, 35.43], [0.01, 0.59, 33.83], [1.94, 17.23, 33.72], [1.94, 19.58, 32.07]], "largest_force_eV_per_A": 0.046}, "notes_on_the_results": {"warnings": ["Alone, the slab of KHoS₂ has states deep in its gap, as a face that isn't fully reconstructed does. Its bare levels, the dipole and the work may therefore be far from a real surface's, and so may the line-up where the crystals hardly bond.", "The joined cell has rearranged, moving an atom of K in KHoS₂ by 3.5 Å, and another search could end elsewhere."]}, "run_times": ["structure search with the learned potential PET-MAD and D3 (232 atoms): 391 s on 16 vCPUs (Intel Xeon).", "r²SCAN+rVV10 potentials and edges of a bulk crystal in our DFT code, 2 runs (4 to 16 atoms): 6 s each on 16 vCPUs (AMD EPYC).", "HSE06 band edges of a bulk crystal in our DFT code (16 atoms): 13 s on 16 vCPUs (AMD EPYC).", "HSE06 band edges of a bulk crystal in our DFT code (4 atoms): 18 s on 16 vCPUs (AMD EPYC).", "r²SCAN+rVV10 relaxation of a slab in our DFT code, 3 runs (72 to 232 atoms): 76 to 1,138 s each on 16 vCPUs (AMD EPYC).", "r²SCAN+rVV10 single point of a slab in our DFT code (232 atoms): 361 s on 60 vCPUs (Intel Xeon).", "r²SCAN+rVV10 single point of a slab in our DFT code, 2 runs (72 to 160 atoms): 82 to 172 s each on 16 vCPUs (AMD EPYC, Intel Xeon)."]}